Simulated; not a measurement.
{"property": "nucleation of a metal on a surface: a small cluster, flat against heaped", "metal": "W", "atoms": 4, "substrate": "monolayer h-BN", "series": ["W clusters on monolayer h-BN, by the number of atoms", "Clusters of 4 atoms on monolayer h-BN, by the metal", "Clusters of 4 W atoms, by the substrate"], "slab": "It's one free-standing layer. Its cell has 50 atoms.", "method": "Plane-wave PAW DFT in our DFT code, with a dipole correction, a 2×2 k-mesh and 0.03 eV of Gaussian smearing, from which the energies are extrapolated to none. r²SCAN+rVV10 (cutoff 510 eV) chose the structures. PBEsol (510 eV) and rev-vdW-DF2 (510 eV) relaxed those again wherever they give a value, with no wider search. Each of these has its own lattice constant. HSE06+D3(BJ) (510 eV) gives single points on r²SCAN+rVV10's structures. r²SCAN+rVV10 in VASP (600 eV) gives single points on r²SCAN+rVV10's structures, for which two starts of the spins were tried. In our DFT code each final energy had a search for lower electronic states with collinear spins, which doesn't try every magnetic order. There is no spin–orbit, zero-point or thermal term, and no vibrations were calculated. The free atom is in each method's lowest state, which needn't be the real atom's.", "search": "The learned potentials PET-MAD-S v1.6.0 and PET-OMat-S v1.0.0 (with D3) and a third one relaxed 470 random, grown and altered starts, and any that split or came within 4.3 Å of its periodic image was dropped. r²SCAN+rVV10 at 450 eV on a 1×1 k-mesh shifted off Γ began to relax 16 of their low structures, and went on with 7, of which 3 had the full settings. A potential also chose some of the relaxations' steps, but every structure here ends on DFT's own forces (at most 0.06 eV/Å, or 0.08 in the other relaxed methods).", "definitions": "A cluster is heaped if an atom sits on top of others, or stands over 1.2 Å above one and clearly further from the slab, so an upright one counts. Any other is called flat, and can be tilted, puckered or even three-dimensional. Either may be a saddle. One under which a bond of the slab has parted counts apart, as reacted. Reactions, alloying and defects weren't searched for. But for their difference, the energies are of the lower of flat and heaped, and a positive binding is a gain.", "known_errors": "This method missed our own marks against measurements. In r²SCAN+rVV10, dimers' binding on metals had a median error of 47% (0.09 eV; always guessing the measured median gives 34%), too strong in 6 of 14, with the right sign in 10 of 11 changes over 0.1 eV. Lone atoms' binding, nearly all on metals, had a median error of 26% (0.53 eV; always guessing the measured median gives 15%), too strong in 21 of 26, with the right sign in 48 of 62 changes over 0.1 eV. Whether the flat cluster of six is the lower gave the observed wetting in 50 of 59 pairs, and wrongly said 'wets' in 9 and 'does not wet' in 0, while guessing that metals alone are wetted gets 50. No nitride, silica or passivated face was among these. A search of twice the effort from another seed, on 25 random pairs of this sort, ended over 0.1 eV lower for 8 of 129 structures and as much higher for 1 (by at most 1.2 eV, or 11% of that one's binding against free atoms). It found 6 forms that the first hadn't, and missed 3. With a denser mesh (and a metal one layer thicker) or a wider sheet, the binding per atom of 12 clusters of four against free atoms moved by at most 0.09 eV (2%). Heaped less flat moved by at most 0.11 eV (10% of its mean size), but for one case whose new search missed the lowest heap, by 2.0 eV.", "note": "Its flat form's atoms differ in height by 0.9 Å, so that form isn't a level layer.", "energies_eV": {"heaped less flat, for the whole cluster (positive if flat is lower)": {"r²SCAN+rVV10": -0.03, "PBEsol": -0.09, "HSE06+D3(BJ)": 0.13, "r²SCAN+rVV10 in VASP": -0.05}, "binding per atom, against lone adatoms": {"r²SCAN+rVV10": 3.35, "PBEsol": 4.3, "rev-vdW-DF2": 4.06, "HSE06+D3(BJ)": 3.07}, "binding of the last atom, against a lone adatom": {"r²SCAN+rVV10": 4.54, "PBEsol": 5.41, "rev-vdW-DF2": 5.45}, "energy per atom over the bulk metal": {"r²SCAN+rVV10": 4.66, "PBEsol": 4.52, "rev-vdW-DF2": 4.32}, "binding per atom, against free atoms": {"r²SCAN+rVV10": 3.69, "PBEsol": 4.62, "rev-vdW-DF2": 4.42, "HSE06+D3(BJ)": 3.51, "r²SCAN+rVV10 in VASP": 3.7}, "binding against two clusters, of 2 and 2 atoms": {"r²SCAN+rVV10": 5.72, "PBEsol": 6.17, "rev-vdW-DF2": 5.76, "HSE06+D3(BJ)": 5.34}}, "agreement_on_the_sign": {"heaped less flat, for the whole cluster (positive if flat is lower)": "the methods disagree", "binding per atom, against lone adatoms": "all 4 methods agree"}, "changes_of_form": ["In rev-vdW-DF2 the flat cluster became heaped."], "structures_in_r²SCAN+rVV10": {"surface_cell_ang": [[12.5, 0.0], [6.25, 10.82]], "flat": {"shape": "planar", "raised_atoms": 0, "distances_between_neighbours_ang": [2.31, 2.31, 2.35, 2.35, 2.76], "each_atom's_nearest_in_the_slab_ang": ["N 2.23, B 2.47, B 2.47", "N 2.30, B 2.53", "B 3.13, N 3.42", "N 2.30, B 2.53"], "heights_over_the_clean_slab's_highest_atom_but_H_ang": [2.4, 2.55, 3.33, 2.55], "largest_move_of_a_slab_atom_but_H_ang": 0.38, "bader_charge_e": 0.62, "atoms'_Hirshfeld_moments_muB": [0.9, -0.9, 0.9, -0.9], "moment_of_the_cell_muB": 0.0, "highest_filled_and_lowest_empty_level_on_the_mesh_from_the_vacuum_eV": [-4.0, -3.35], "binding_within_the_cluster_lifted_off_and_frozen_eV": 13.01, "binding_of_that_frozen_cluster_to_the_slab_eV": 1.72, "distance_to_its_periodic_image_ang": 9.6, "atoms_from_its_middle_ang": ["W 1.60 -0.92 -0.31", "W -0.74 -1.17 -0.16", "W -1.51 0.87 0.62", "W 0.64 1.22 -0.16"], "nearest_slab_atoms_ang": ["N 1.69 -0.98 -2.54", "N 0.42 1.23 -2.45", "N -0.86 -0.98 -2.45", "B 1.70 0.49 -2.33", "B 0.43 -1.72 -2.33", "B -0.87 0.50 -2.42", "B 2.94 -1.70 -2.71", "B 0.41 2.67 -2.64", "B -2.11 -1.69 -2.64", "N 2.94 1.21 -2.62", "N 0.42 -3.15 -2.63"]}, "heaped": {"shape": "three-dimensional", "raised_atoms": 2, "distances_between_neighbours_ang": [2.22, 2.26, 2.51, 2.51, 2.57, 2.57], "each_atom's_nearest_in_the_slab_ang": ["N 2.32, B 2.43", "N 2.32, B 2.43", "B 4.37", "B 4.10"], "heights_over_the_clean_slab's_highest_atom_but_H_ang": [2.6, 2.6, 4.59, 4.59], "largest_move_of_a_slab_atom_but_H_ang": 0.54, "bader_charge_e": 0.53, "atoms'_Hirshfeld_moments_muB": [0.5, -0.5, 0.0, 0.0], "moment_of_the_cell_muB": 0.0, "highest_filled_and_lowest_empty_level_on_the_mesh_from_the_vacuum_eV": [-3.78, -3.02], "binding_within_the_cluster_lifted_off_and_frozen_eV": 13.09, "binding_of_that_frozen_cluster_to_the_slab_eV": 1.68, "distance_to_its_periodic_image_ang": 10.2, "atoms_from_its_middle_ang": ["W -1.13 0.03 -0.99", "W 1.13 0.03 -1.00", "W 0.00 1.08 0.99", "W 0.00 -1.13 1.00"], "nearest_slab_atoms_ang": ["N 1.28 0.22 -3.30", "N -1.29 0.22 -3.30", "B 0.00 -0.57 -3.06", "B 2.52 -0.52 -3.50", "B -2.52 -0.52 -3.50", "B 1.25 1.66 -3.48", "B -1.26 1.66 -3.48"]}}, "states_in_HSE06+D3(BJ)": {"flat": {"moment_of_the_cell_muB": 0.0, "highest_filled_and_lowest_empty_level_on_the_mesh_from_the_vacuum_eV": [-4.22, -3.04]}, "heaped": {"moment_of_the_cell_muB": 0.0, "highest_filled_and_lowest_empty_level_on_the_mesh_from_the_vacuum_eV": [-3.83, -2.77]}, "clean slab": {"band_edges_from_the_vacuum_on_a_3x3_mesh_through_Gamma_eV": [-6.57, -0.9]}, "D3's_part_of_heaped_less_flat_which_can_jump_with_coordination_eV": 0.39}, "lone_adatom": {"binding_against_the_free_atom_eV": {"r²SCAN+rVV10": 0.34, "PBEsol": 0.32, "rev-vdW-DF2": 0.35, "HSE06+D3(BJ)": 0.44}, "in_r²SCAN+rVV10": {"each_atom's_nearest_in_the_slab_ang": ["N 2.71, B 3.06, B 3.07, B 3.07"], "heights_over_the_clean_slab's_highest_atom_but_H_ang": [2.71], "largest_move_of_a_slab_atom_but_H_ang": 0.01, "bader_charge_e": 0.08, "atoms'_Hirshfeld_moments_muB": [5.5], "moment_of_the_cell_muB": 6.0, "highest_filled_and_lowest_empty_level_on_the_mesh_from_the_vacuum_eV": [-3.95, -2.05]}}, "free_atom's_unpaired_electrons": {"r²SCAN+rVV10": 6.0, "PBEsol": 6.0, "rev-vdW-DF2": 6.0, "HSE06+D3(BJ)": 6.0, "r²SCAN+rVV10 in VASP": 6.0}, "bulk_metal_cohesive_energy_eV": {"r²SCAN+rVV10": 8.35, "PBEsol": 9.14, "rev-vdW-DF2": 8.73}, "clean_slab_in_r²SCAN+rVV10": {"band_edges_from_the_vacuum_on_a_3x3_mesh_through_Gamma_eV": [-6.04, -0.84]}, "other_runs": "Those of the lone adatom, the clean slab and the other references are in this pair's record of two atoms, and each smaller cluster's in its own.", "run_times": ["relaxations with a learned potential, and not DFT, 5 runs (54 atoms): 1 to 24 s each on one shared H100.", "search for a cluster's structures on the learned potential PET-MAD-S v1.6.0 (54 atoms): 406 s on 8 vCPUs (AMD EPYC).", "search for a cluster's structures on the learned potential PET-OMat-S v1.0.0 (54 atoms): 371 s on 8 vCPUs (AMD EPYC).", "r²SCAN+rVV10 points of a first look at a cluster, in our DFT code, 8 runs (54 atoms): 66 to 192 s each on 8 vCPUs (AMD EPYC).", "r²SCAN+rVV10 points of a first look at a cluster (first steps chosen on PET-MAD-S v1.6.0, corrected to them), in our DFT code, 5 runs (54 atoms): 94 to 150 s each on 8 vCPUs (AMD EPYC).", "r²SCAN+rVV10 points of a first look at a cluster (first steps chosen on PET-OMat-S v1.0.0, corrected to them), in our DFT code, 3 runs (54 atoms): 87 to 128 s each on 8 vCPUs (AMD EPYC).", "r²SCAN+rVV10 points that relax a cluster (first steps chosen on PET-MAD-S v1.6.0, corrected to them), in our DFT code, 2 runs (54 atoms): 85 to 190 s each on 8 vCPUs (AMD EPYC).", "r²SCAN+rVV10 points that relax a cluster (first steps chosen on PET-OMat-S v1.0.0, corrected to them), in our DFT code, 2 runs (54 atoms): 65 to 389 s each on 8 vCPUs (AMD EPYC).", "r²SCAN+rVV10 points that relax a cluster, in our DFT code, 3 runs (54 atoms): 23 to 83 s each on 8 vCPUs (AMD EPYC).", "r²SCAN+rVV10 points that relax a cluster, with the search for lower states (first steps chosen on PET-OMat-S v1.0.0, corrected to them), in our DFT code (54 atoms): 363 s on 16 vCPUs (AMD EPYC).", "r²SCAN+rVV10 points that relax a cluster, with the search for lower states, in our DFT code, 2 runs (54 atoms): 92 to 242 s each on 16 vCPUs (AMD EPYC).", "PBEsol points that relax a cluster, with the search for lower states (first steps chosen on PET-OMat-S v1.0.0, corrected to them), in our DFT code (54 atoms): 394 s on 16 vCPUs (AMD EPYC).", "rev-vdW-DF2 points that relax a cluster, with the search for lower states (first steps chosen on PET-OMat-S v1.0.0, corrected to them), in our DFT code (54 atoms): 574 s on 16 vCPUs (AMD EPYC).", "HSE06+D3(BJ) single point of a cluster on its slab, with the search for lower states, in our DFT code, 2 runs (54 atoms): 28 to 37 s each on one H200.", "r²SCAN+rVV10 single points of a cluster lifted off its slab, with the search for lower states, in our DFT code, 2 runs (4 atoms): 125 to 160 s each on 8 vCPUs (AMD EPYC).", "PBEsol points that relax a cluster, with the search for lower states, in our DFT code (54 atoms): 175 s on 16 vCPUs (AMD EPYC).", "rev-vdW-DF2 points that relax a cluster, with the search for lower states, in our DFT code (54 atoms): 177 s on 16 vCPUs (AMD EPYC)."]}